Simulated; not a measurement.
{"series": "Reactions of RhCl(PF3)2 in the gas: exchange at Rh–Cl", "what_changes": "the other molecule", "about": "These values are gathered from the members' own records, and the series may have further members that aren't given here. A pair of members is compared in the methods that have both. The methods disagree on it if two put it in opposite orders, each by more than any stated margin, and it's otherwise too close to tell if one is within that margin. Signs are counted likewise. A percentage is null where the mean size is within the margin. Agreement between methods doesn't show that they're right.", "quantities": [{"quantity": "the reaction's enthalpy at 298 K, in kJ/mol", "methods_and_checks": ["Single points in def2-TZVPD in PySCF, on ωB97X-D3(BJ) structures (or in a few cases ωB97X-V's) that the learned potential OrbMol-v2 proposed, with harmonic thermal terms. Each is one reaction of free molecules in the gas, which was listed by rule, and the pair may react faster in another way. Against measurements on small molecules, ωB97M-V missed three of our five marks. Its reaction enthalpies are off by 7 kJ/mol on average (8%) in 27 cases with no transition metal, which passed, and by 20 (24%) in 14 with one, which missed. Its 16 rates of abstraction are off threefold on average, which passed. Its 12 other rates are off twentyfold, and their changes between like cases by 106%, which missed. The worst are its only two of transition metals: Ti(NMe2)4 with NH3 is ten million times too slow, for no known reason, and Fe(CO)4 with H2, which changes spin, 20,000 times too fast. Its 20 activation energies are off by 7 kJ/mol (42%), which missed. In that order CCSD(T), which lacks that Ti case, is off by 6%, 16%, elevenfold, eightfold and 21%. Four more cases have no calculated rate. Nearly all the rates are of silanes and germanes, and none is of Mo, W, Ru, Rh or Ir, nor of an exchange between centres, a silylation, an addition to an oxo or a transfer of O."], "members": [{"member": "RhCl(PF3)2 + (CH3)2NNH2 → Rh(CH3N(CH3)NH)(PF3)2 + HCl", "note": "Its own record has doubts.", "ωB97M-V": -14.9, "PW6B95-D3(BJ)": -17.0, "PBE0-D3(BJ)": -18.6, "r²SCAN-D4": -27.3}, {"member": "RhCl(PF3)2 + (CH3)3CNH2 → Rh((CH3)3CNH)(PF3)2 + HCl", "note": "Its own record has doubts.", "ωB97M-V": 76.0, "PW6B95-D3(BJ)": 68.7, "PBE0-D3(BJ)": 66.0, "r²SCAN-D4": 56.1}, {"member": "RhCl(PF3)2 + Al(C2H5)3 → Rh(C2H5)(PF3)2 + Al(C2H5)2Cl", "note": "Its own record has doubts.", "ωB97M-V": -110.6, "PW6B95-D3(BJ)": -111.0, "PBE0-D3(BJ)": -109.5, "r²SCAN-D4": -109.2}, {"member": "RhCl(PF3)2 + Al(CH3)3 → Rh(CH3)(PF3)2 + Al(CH3)2Cl", "note": "Its own record has doubts.", "ωB97M-V": -44.4, "PW6B95-D3(BJ)": -42.7, "PBE0-D3(BJ)": -41.6, "r²SCAN-D4": -38.4}, {"member": "RhCl(PF3)2 + AlH(CH3)2 → RhH(PF3)2 + Al(CH3)2Cl", "note": "Its own record has doubts.", "ωB97M-V": -81.5, "PW6B95-D3(BJ)": -76.3, "PBE0-D3(BJ)": -76.5, "r²SCAN-D4": -68.7}, {"member": "RhCl(PF3)2 + AlH3 → RhH(PF3)2 + AlH2Cl", "note": "Its own record has doubts.", "ωB97M-V": -72.2, "PW6B95-D3(BJ)": -67.2, "PBE0-D3(BJ)": -67.0, "r²SCAN-D4": -59.6}, {"member": "RhCl(PF3)2 + AlI3 → RhI(PF3)2 + AlClI2", "note": "Its own record has doubts.", "ωB97M-V": -44.2, "PW6B95-D3(BJ)": -44.6, "PBE0-D3(BJ)": -42.3, "r²SCAN-D4": -42.2}, {"member": "RhCl(PF3)2 + BH3 → RhH(PF3)2 + BH2Cl", "note": "Its own record has doubts.", "ωB97M-V": -7.9, "PW6B95-D3(BJ)": -5.5, "PBE0-D3(BJ)": -6.8, "r²SCAN-D4": 4.4}, {"member": "RhCl(PF3)2 + CH3CH(CH3)OH → Rh(CH3CH(CH3)O)(PF3)2 + HCl", "note": "Its own record has doubts.", "ωB97M-V": 53.4, "PW6B95-D3(BJ)": 53.4, "PBE0-D3(BJ)": 51.9, "r²SCAN-D4": 41.4}, {"member": "RhCl(PF3)2 + CH3OH → Rh(CH3O)(PF3)2 + HCl", "ωB97M-V": 63.0, "PW6B95-D3(BJ)": 62.9, "PBE0-D3(BJ)": 62.5, "r²SCAN-D4": 51.9}, {"member": "RhCl(PF3)2 + H2O2 → Rh(OOH)(PF3)2 + HCl", "ωB97M-V": 26.9, "PW6B95-D3(BJ)": 26.0, "PBE0-D3(BJ)": 29.0, "r²SCAN-D4": 9.3}, {"member": "RhCl(PF3)2 + HCOOH → Rh(HCOO)(PF3)2 + HCl", "note": "Its own record has doubts.", "ωB97M-V": -20.9, "PW6B95-D3(BJ)": -17.1, "PBE0-D3(BJ)": -13.1, "r²SCAN-D4": -26.0}, {"member": "RhCl(PF3)2 + HI → RhI(PF3)2 + HCl", "ωB97M-V": -32.2, "PW6B95-D3(BJ)": -36.6, "PBE0-D3(BJ)": -36.7, "r²SCAN-D4": -30.4}, {"member": "RhCl(PF3)2 + HN(CH3)2 → Rh(N(CH3)2)(PF3)2 + HCl", "note": "Its own record has doubts.", "ωB97M-V": 73.7, "PW6B95-D3(BJ)": 66.8, "PBE0-D3(BJ)": 62.9, "r²SCAN-D4": 51.2}, {"member": "RhCl(PF3)2 + N2H4 → Rh(NH2NH)(PF3)2 + HCl", "note": "Its own record has doubts.", "ωB97M-V": -4.7, "PW6B95-D3(BJ)": -7.0, "PBE0-D3(BJ)": -8.2, "r²SCAN-D4": -16.5}, {"member": "RhCl(PF3)2 + Si2H6 → Rh(SiH3)(PF3)2 + SiH3Cl", "note": "Its own record has doubts.", "ωB97M-V": -53.3, "PW6B95-D3(BJ)": -50.7, "PBE0-D3(BJ)": -42.9, "r²SCAN-D4": -37.8}, {"member": "RhCl(PF3)2 + Si2H6 → RhH(PF3)2 + SiH3SiH2Cl", "note": "Its own record has doubts.", "ωB97M-V": 5.1, "PW6B95-D3(BJ)": 10.9, "PBE0-D3(BJ)": 10.4, "r²SCAN-D4": 21.9}, {"member": "RhCl(PF3)2 + SiH(CH3)3 → RhH(PF3)2 + SiCl(CH3)3", "note": "Its own record has doubts.", "ωB97M-V": -25.0, "PW6B95-D3(BJ)": -17.4, "PBE0-D3(BJ)": -19.0, "r²SCAN-D4": -8.7}, {"member": "RhCl(PF3)2 + SiH2Cl2 → Rh(SiHCl2)(PF3)2 + HCl", "note": "Its own record has doubts.", "ωB97M-V": 1.0, "PW6B95-D3(BJ)": -0.7, "PBE0-D3(BJ)": -1.2, "r²SCAN-D4": 10.6}, {"member": "RhCl(PF3)2 + SiH2Cl2 → RhH(PF3)2 + SiHCl3", "note": "Its own record has doubts.", "ωB97M-V": -3.9, "PW6B95-D3(BJ)": 2.6, "PBE0-D3(BJ)": 1.6, "r²SCAN-D4": 11.2}, {"member": "RhCl(PF3)2 + SiH2I2 → RhI(PF3)2 + SiH2ClI", "note": "Its own record has doubts.", "ωB97M-V": -47.7, "PW6B95-D3(BJ)": -48.6, "PBE0-D3(BJ)": -45.8, "r²SCAN-D4": -44.5}, {"member": "RhCl(PF3)2 + SiH3N(CH3)2 → Rh(N(CH3)2)(PF3)2 + SiH3Cl", "ωB97M-V": 34.1, "PW6B95-D3(BJ)": 24.6, "PBE0-D3(BJ)": 20.8, "r²SCAN-D4": 8.9}, {"member": "RhCl(PF3)2 + SiH4 → Rh(SiH3)(PF3)2 + HCl", "ωB97M-V": 39.5, "PW6B95-D3(BJ)": 36.2, "PBE0-D3(BJ)": 35.0, "r²SCAN-D4": 47.7}, {"member": "RhCl(PF3)2 + SiHCl3 → Rh(SiCl3)(PF3)2 + HCl", "note": "Its own record has doubts.", "ωB97M-V": 1.2, "PW6B95-D3(BJ)": -1.0, "PBE0-D3(BJ)": -1.3, "r²SCAN-D4": 11.3}, {"member": "RhCl(PF3)2 + Zn(C2H5)2 → Rh(C2H5)(PF3)2 + Zn(C2H5)Cl", "note": "Its own record has doubts.", "ωB97M-V": -98.0, "PW6B95-D3(BJ)": -98.8, "PBE0-D3(BJ)": -97.8, "r²SCAN-D4": -94.5}], "agreement": {"margin": 4.0, "all methods": {"on_each_member's_sign": {"agree": 21, "disagree": 1, "too_close_to_tell": 3}, "on_each_pair's_order": {"agree": 268, "disagree": 10, "too_close_to_tell": 22}}, "PW6B95-D3(BJ) against ωB97M-V": {"on_each_member's_sign": {"agree": 22, "disagree": 0, "too_close_to_tell": 3}, "on_each_pair's_order": {"agree": 283, "disagree": 0, "too_close_to_tell": 17}, "mean_difference": -0.104, "mean_absolute_difference_as_percent_of_the_mean_size": 8.1, "mean_absolute_difference_in_changes_between_members_as_percent_of_their_mean_size": 8.4}, "PBE0-D3(BJ) against ωB97M-V": {"on_each_member's_sign": {"agree": 22, "disagree": 0, "too_close_to_tell": 3}, "on_each_pair's_order": {"agree": 281, "disagree": 2, "too_close_to_tell": 17}, "mean_difference": -0.028, "mean_absolute_difference_as_percent_of_the_mean_size": 10.9, "mean_absolute_difference_in_changes_between_members_as_percent_of_their_mean_size": 11.1}, "r²SCAN-D4 against ωB97M-V": {"on_each_member's_sign": {"agree": 21, "disagree": 1, "too_close_to_tell": 3}, "on_each_pair's_order": {"agree": 269, "disagree": 8, "too_close_to_tell": 23}, "mean_difference": 0.384, "mean_absolute_difference_as_percent_of_the_mean_size": 27.5, "mean_absolute_difference_in_changes_between_members_as_percent_of_their_mean_size": 25.6}}}, {"quantity": "the enthalpy of the fastest path's highest saddle over the free reactants at 298 K, in kJ/mol", "methods_and_checks": ["Single points in def2-TZVPD in PySCF, on ωB97X-D3(BJ) structures (or in a few cases ωB97X-V's) that the learned potential OrbMol-v2 proposed, with harmonic thermal terms. Each is one reaction of free molecules in the gas, which was listed by rule, and the pair may react faster in another way. Against measurements on small molecules, ωB97M-V missed three of our five marks. Its reaction enthalpies are off by 7 kJ/mol on average (8%) in 27 cases with no transition metal, which passed, and by 20 (24%) in 14 with one, which missed. Its 16 rates of abstraction are off threefold on average, which passed. Its 12 other rates are off twentyfold, and their changes between like cases by 106%, which missed. The worst are its only two of transition metals: Ti(NMe2)4 with NH3 is ten million times too slow, for no known reason, and Fe(CO)4 with H2, which changes spin, 20,000 times too fast. Its 20 activation energies are off by 7 kJ/mol (42%), which missed. In that order CCSD(T), which lacks that Ti case, is off by 6%, 16%, elevenfold, eightfold and 21%. Four more cases have no calculated rate. Nearly all the rates are of silanes and germanes, and none is of Mo, W, Ru, Rh or Ir, nor of an exchange between centres, a silylation, an addition to an oxo or a transfer of O."], "members": [{"member": "RhCl(PF3)2 + (CH3)2NNH2 → Rh(CH3N(CH3)NH)(PF3)2 + HCl", "note": "Its own record has doubts.", "ωB97M-V": -49.5, "PW6B95-D3(BJ)": -47.7, "PBE0-D3(BJ)": -62.0, "r²SCAN-D4": -66.2}, {"member": "RhCl(PF3)2 + Al(CH3)3 → Rh(CH3)(PF3)2 + Al(CH3)2Cl", "note": "Its own record has doubts.", "ωB97M-V": -136.9, "PW6B95-D3(BJ)": -138.4, "PBE0-D3(BJ)": -138.4, "r²SCAN-D4": -140.8}, {"member": "RhCl(PF3)2 + HCOOH → Rh(HCOO)(PF3)2 + HCl", "note": "Its own record has doubts.", "ωB97M-V": -35.0, "PW6B95-D3(BJ)": -29.7, "PBE0-D3(BJ)": -32.6, "r²SCAN-D4": -44.2}, {"member": "RhCl(PF3)2 + N2H4 → Rh(NH2NH)(PF3)2 + HCl", "note": "Its own record has doubts.", "ωB97M-V": -51.6, "PW6B95-D3(BJ)": -51.2, "PBE0-D3(BJ)": -59.4, "r²SCAN-D4": -64.4}, {"member": "RhCl(PF3)2 + Si2H6 → Rh(SiH3)(PF3)2 + SiH3Cl", "note": "Its own record has doubts.", "ωB97M-V": -86.2, "PW6B95-D3(BJ)": -89.1, "PBE0-D3(BJ)": -91.6, "r²SCAN-D4": -88.8}, {"member": "RhCl(PF3)2 + Si2H6 → RhH(PF3)2 + SiH3SiH2Cl", "note": "Its own record has doubts.", "ωB97M-V": -61.7, "PW6B95-D3(BJ)": -66.5, "PBE0-D3(BJ)": -69.5, "r²SCAN-D4": -66.8}, {"member": "RhCl(PF3)2 + SiH(CH3)3 → RhH(PF3)2 + SiCl(CH3)3", "note": "Its own record has doubts.", "ωB97M-V": -67.1, "PW6B95-D3(BJ)": -64.2, "PBE0-D3(BJ)": -68.4, "r²SCAN-D4": -65.6}, {"member": "RhCl(PF3)2 + SiH2Cl2 → Rh(SiHCl2)(PF3)2 + HCl", "note": "Its own record has doubts.", "ωB97M-V": -5.6, "PW6B95-D3(BJ)": -8.4, "PBE0-D3(BJ)": -20.3, "r²SCAN-D4": -22.6}, {"member": "RhCl(PF3)2 + SiH2Cl2 → RhH(PF3)2 + SiHCl3", "note": "Its own record has doubts.", "ωB97M-V": -54.3, "PW6B95-D3(BJ)": -55.6, "PBE0-D3(BJ)": -59.2, "r²SCAN-D4": -57.0}, {"member": "RhCl(PF3)2 + SiH2I2 → RhI(PF3)2 + SiH2ClI", "note": "Its own record has doubts.", "ωB97M-V": -58.9, "PW6B95-D3(BJ)": -65.5, "PBE0-D3(BJ)": -67.4, "r²SCAN-D4": -58.5}, {"member": "RhCl(PF3)2 + SiH4 → Rh(SiH3)(PF3)2 + HCl", "ωB97M-V": 9.9, "PW6B95-D3(BJ)": 7.3, "PBE0-D3(BJ)": -6.5, "r²SCAN-D4": -1.7}, {"member": "RhCl(PF3)2 + SiHCl3 → Rh(SiCl3)(PF3)2 + HCl", "note": "Its own record has doubts.", "ωB97M-V": -6.8, "PW6B95-D3(BJ)": -9.6, "PBE0-D3(BJ)": -20.0, "r²SCAN-D4": -21.9}, {"member": "RhCl(PF3)2 + Zn(C2H5)2 → Rh(C2H5)(PF3)2 + Zn(C2H5)Cl", "note": "Its own record has doubts.", "ωB97M-V": -73.3, "PW6B95-D3(BJ)": -71.0, "PBE0-D3(BJ)": -70.8, "r²SCAN-D4": -73.4}], "agreement": {"margin": 4.0, "all methods": {"on_each_member's_sign": {"agree": 12, "disagree": 1}, "on_each_pair's_order": {"agree": 61, "disagree": 4, "too_close_to_tell": 13}}, "PW6B95-D3(BJ) against ωB97M-V": {"on_each_member's_sign": {"agree": 13, "disagree": 0}, "on_each_pair's_order": {"agree": 72, "disagree": 0, "too_close_to_tell": 6}, "mean_difference": -0.969, "mean_absolute_difference_as_percent_of_the_mean_size": 5.5, "mean_absolute_difference_in_changes_between_members_as_percent_of_their_mean_size": 9.1}, "PBE0-D3(BJ) against ωB97M-V": {"on_each_member's_sign": {"agree": 12, "disagree": 1}, "on_each_pair's_order": {"agree": 68, "disagree": 0, "too_close_to_tell": 10}, "mean_difference": -6.85, "mean_absolute_difference_as_percent_of_the_mean_size": 14.2, "mean_absolute_difference_in_changes_between_members_as_percent_of_their_mean_size": 17.2}, "r²SCAN-D4 against ωB97M-V": {"on_each_member's_sign": {"agree": 12, "disagree": 0, "too_close_to_tell": 1}, "on_each_pair's_order": {"agree": 65, "disagree": 3, "too_close_to_tell": 10}, "mean_difference": -7.3, "mean_absolute_difference_as_percent_of_the_mean_size": 14.2, "mean_absolute_difference_in_changes_between_members_as_percent_of_their_mean_size": 18.5}}}]}